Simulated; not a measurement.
{"material": "Fm-3m SrO(100) on R-3m BaGeF₆(10-10)", "family": "junctions of semiconductors and insulators", "design": {"substrate": "BaGeF6", "film": "SrO", "fit": 1}, "method": "One abrupt interface between two stoichiometric slabs in vacuum, at 0 K, with the film strained to the substrate. Indices are on the axes of each space group's standard setting. Each crystal was relaxed beforehand in r²SCAN+rVV10 in VASP. The learned potential PET-MAD ranked its faces and endings, and with D3 chose the arrangement, and but for magnetic metals and some other magnets set the film's thinning and inner displacements and each slab's far face, which DFT holds as they are. r²SCAN+rVV10 in our DFT code (PAW, 480 eV, dipole correction) relaxed up to 6 Å on each side of the interface, and the same atoms of each slab alone, for up to three pairs of endings. The values are those of the pair with the highest work of separation less the cost of its two cuts, which is the potential's less what the bare slabs gain in DFT. Band edges are those of the unstrained bulk crystals in HSE06, plus any spin–orbit shift from r²SCAN in VASP, lined up by the atoms' potentials in each slab's middle, and followed to the interface along any field there.", "check_against_measurements": {"summary": "The valence offsets were compared with published measurements on 103 pairs, whatever face was measured, and the conduction offsets on 40, many of them derived from measured gaps. They were 0.91 and 0.93 eV off (root mean square). Half of the valence offsets were within 0.38 eV, but 19 missed by over 1 eV, and the worst by 3.9 eV. Sorted afterwards, those with a face that is said to be made neutral by a partly filled plane, or with a warning of a field, did no better than predicting no change, and those with a gap of over 6 eV were about 1.2 eV off. The work and the dipole are unchecked. About a fifth of the library was added after this comparison: most of its magnets, ordered alloys and semimetals, every crystal of over 24 atoms, and those with Pr, Nd or a noble gas.", "properties": {"valence offset": {"bar": "missed, with a mean error in a change of 0.92 eV, against a bar of 0.35 and 1.76 for predicting no change", "least_change_taken_as_resolved": "0.95 eV"}, "conduction offset": {"bar": "missed, with a mean error in a change of 0.70 eV, against a bar of 0.35 and 1.42 for predicting no change", "least_change_taken_as_resolved": "0.95 eV"}}}, "known_limit": "Our DFT code often warns that a k-mesh, which is shifted off Γ, lacks the crystal's symmetry. For 107 bulk crystals with that warning, the HSE06 gaps were within 0.1 eV of VASP's. Its effect on the slabs is untested.", "warnings": ["Nothing tests how far the two crystals would react in time, or whether this interface could be grown. Other faces, endings or oxygen contents can give very different values."], "caution": "Some of these results are doubtful; see the notes after them.", "substrate": {"formula": "BaGeF6", "space_group": "R-3m", "lattice_lengths_A": [7.271, 7.271, 7.058], "face": "(10-10)", "cells_in_the_ending": 1, "outer_planes_before_relaxing": "F, F₂ at 0.7 Å, BaGe at 1.4 Å, F₃ at 2.1 Å (the cut goes through a plane of F₃, and leaves it partly filled, with F)", "on_the_relaxed_bare_face": "each element's outermost atom lies at a depth of 0.0 Å for F, 1.3 Å for Ge and 1.5 Å for Ba", "hse06_gap_eV": 8.56, "r2scan_rvv10_gap_without_spin_orbit_coupling_eV": 7.0, "spin_orbit_coupling_included": true, "bare_ionisation_energy_eV": 10.78, "bare_electron_affinity_eV": 2.23}, "film": {"formula": "SrO", "space_group": "Fm-3m", "lattice_lengths_A": [5.149, 5.149, 5.149], "face": "(100)", "cells_in_the_ending": 1, "outer_planes_before_relaxing": "SrO, SrO at 2.6 Å", "on_the_relaxed_bare_face": "each element's outermost atom lies at a depth of 0.0 Å for Sr and 0.1 Å for O", "note": "The lattice lengths are the unstrained crystal's, and the bare levels the strained film's.", "hse06_gap_eV": 4.77, "r2scan_rvv10_gap_without_spin_orbit_coupling_eV": 3.75, "spin_orbit_coupling_included": true, "bare_ionisation_energy_eV": 4.65, "bare_electron_affinity_eV": -0.12}, "fit": "4 cells of SrO(100) on 1 of BaGeF₆(10-10), with [01-1] along [0001], in 51.3 Å² and 128 atoms; the film is strained by −0.1% and −3.1% in the plane and +1.1% along its normal", "values": {"valence_offset_eV": 4.9, "conduction_offset_eV": 1.12, "work_of_separation_J_per_m2": 0.45, "shortest_distance_across_A": 2.64, "interface_dipole_eV": -1.23, "alignment": "staggered (type II), with the lower conduction edge in BaGeF₆ and the higher valence edge in SrO"}, "standard_errors": {}, "definitions": {"valence_offset_eV": "The film's valence edge less the substrate's.", "conduction_offset_eV": "The film's conduction edge less the substrate's.", "work_of_separation_J_per_m2": "The energy to part the interface into two relaxed slabs, with the film still strained.", "shortest_distance_across_A": "The shortest distance between an atom of the substrate and one of the film.", "interface_dipole_eV": "How far joining raises the film's levels against the substrate's, from where a common vacuum level puts them."}, "search": ["the learned potential PET-MAD, with D3's dispersion, relaxed 32 placings, and has a work of separation of 0.65 J/m² for this one", "BaGeF₆ ends, before relaxing and in one cell of its face, in F, F₂ at 0.7 Å, BaGe at 1.4 Å, F₃ at 2.1 Å (the cut goes through a plane of F₃, and leaves it partly filled, with F)", "SrO ends, before relaxing and in one cell of its face, in SrO, SrO at 2.6 Å"], "other_endings": [], "bonding": "shortest distance across 2.64 Å (O–F, the film's atom first); contacts within 1.17 times their covalent radii and 0.7 Å of both atoms' shortest: Sr–F 7.8 per nm² at 2.64–2.75 Å, O–Ba 1.9 per nm² at 2.66 Å", "structure": {"cell_A": [[7.058, 0.0, 0.0], [0.0, 7.271, 0.0], [0.0, 0.0, 50.4]], "symbols": "F F F Ba Ge F F F F F F Ba Ge F F F F F F Ba Ge F F F F F F Ba Ge F F F F F F Ba Ge F F F F F F Ba Ge F F F F F F Ba Ge F F F F F F Ba Ge F F F F F F Ba Ge F F F Sr O Sr O Sr O Sr O Sr O Sr O Sr O Sr O Sr O Sr O Sr O Sr O Sr O Sr O Sr O Sr O Sr O Sr O Sr O Sr O Sr O Sr O Sr O Sr O Sr O Sr O Sr O Sr O", "substrate_atoms": 72, "positions_from_the_learned_potential_A": [[4.66, 7.27, 6.51], [6.94, 1.23, 7.19], [6.95, 6.05, 7.18], [2.26, 0.0, 8.05], [5.84, 0.0, 7.85], [0.05, 3.64, 8.65], [4.77, 5.99, 8.62], [4.76, 1.27, 8.63], [2.27, 4.87, 9.22], [2.27, 2.41, 9.21], [6.87, 0.0, 9.37], [4.77, 3.64, 10.04], [1.19, 3.64, 10.0], [2.44, 0.0, 10.74], [0.18, 2.38, 10.8], [0.18, 4.9, 10.8], [4.59, 1.24, 11.45], [4.6, 6.03, 11.44], [2.34, 3.64, 11.39], [7.04, 0.0, 12.13], [3.52, 7.27, 12.18], [4.8, 3.64, 12.82], [2.45, 6.02, 12.9], [2.45, 1.25, 12.9], [6.96, 4.89, 13.55], [6.96, 2.38, 13.55], [4.61, 0.0, 13.62], [2.35, 3.64, 14.27], [5.88, 3.64, 14.27], [0.1, 0.0, 14.92], [4.8, 2.38, 15.0], [4.8, 4.89, 15.0], [2.26, 1.25, 15.65], [2.26, 6.02, 15.65], [6.96, 3.64, 15.72], [4.71, 0.0, 16.37], [1.18, 0.0, 16.37], [2.45, 3.64, 17.02], [0.1, 6.02, 17.1], [0.1, 1.25, 17.1], [4.61, 4.89, 17.75], [4.61, 2.38, 17.75], [2.26, 0.0, 17.82], [0.0, 3.64, 18.47], [3.53, 3.64, 18.47], [4.8, 0.0, 19.12], [2.45, 2.38, 19.19], [2.45, 4.89, 19.19], [6.96, 1.25, 19.85], [6.96, 6.02, 19.85], [4.61, 3.64, 19.92], [2.36, 0.0, 20.48], [5.89, 0.0, 20.54], [0.02, 3.64, 21.43], [4.82, 6.03, 21.32], [4.82, 1.24, 21.32], [2.18, 4.91, 22.01], [2.18, 2.36, 22.01], [6.99, 7.27, 22.0], [4.63, 3.64, 22.59], [1.18, 3.63, 22.8], [2.52, 0.0, 23.48], [0.11, 2.4, 23.61], [0.12, 4.86, 23.62], [4.65, 1.28, 24.14], [4.65, 5.98, 24.13], [2.33, 3.63, 24.15], [0.11, 7.27, 24.62], [3.63, 7.27, 24.91], [2.58, 6.03, 25.71], [2.59, 1.23, 25.71], [4.92, 7.26, 26.19], [1.82, 1.81, 43.89], [3.58, 7.26, 43.81], [3.58, 7.26, 41.31], [1.82, 1.81, 41.31], [1.82, 1.81, 38.71], [3.58, 7.26, 38.71], [3.58, 7.26, 36.11], [1.82, 1.81, 36.11], [1.82, 1.81, 33.51], [3.58, 7.26, 33.51], [3.57, 7.26, 30.95], [1.8, 1.82, 30.96], [1.85, 1.81, 28.24], [3.54, 7.26, 28.59], [5.35, 1.81, 43.89], [0.05, 7.26, 43.81], [0.06, 7.26, 41.31], [5.35, 1.81, 41.31], [5.35, 1.81, 38.71], [0.05, 7.26, 38.71], [0.05, 7.26, 36.11], [5.35, 1.81, 36.11], [5.35, 1.81, 33.51], [0.05, 7.26, 33.51], [0.07, 7.26, 30.85], [5.36, 1.8, 30.93], [5.31, 1.79, 28.3], [0.08, 7.26, 28.27], [1.82, 5.44, 43.89], [3.58, 3.62, 43.81], [3.58, 3.63, 41.31], [1.82, 5.45, 41.31], [1.82, 5.44, 38.71], [3.58, 3.63, 38.71], [3.58, 3.63, 36.11], [1.82, 5.44, 36.11], [1.82, 5.44, 33.51], [3.58, 3.63, 33.51], [3.58, 3.63, 30.9], [1.8, 5.44, 30.96], [1.85, 5.44, 28.24], [3.6, 3.62, 28.45], [5.35, 5.44, 43.89], [0.05, 3.62, 43.81], [0.06, 3.63, 41.31], [5.35, 5.45, 41.31], [5.35, 5.44, 38.71], [0.05, 3.63, 38.71], [0.05, 3.63, 36.11], [5.35, 5.44, 36.11], [5.35, 5.44, 33.51], [0.05, 3.63, 33.51], [0.06, 3.63, 30.88], [5.36, 5.45, 30.93], [5.31, 5.46, 28.3], [0.04, 3.62, 28.39]], "relaxed_positions_A": [[4.66, 7.27, 6.51], [6.94, 1.23, 7.19], [6.95, 6.05, 7.18], [2.26, 0.0, 8.05], [5.84, 0.0, 7.85], [0.05, 3.64, 8.65], [4.77, 5.99, 8.62], [4.76, 1.27, 8.63], [2.27, 4.87, 9.22], [2.27, 2.41, 9.21], [6.87, 0.0, 9.37], [4.77, 3.64, 10.04], [1.19, 3.64, 10.0], [2.44, 0.0, 10.74], [0.18, 2.38, 10.8], [0.18, 4.9, 10.8], [4.59, 1.24, 11.45], [4.6, 6.03, 11.44], [2.34, 3.64, 11.39], [7.04, 0.0, 12.13], [3.52, 7.27, 12.18], [4.8, 3.64, 12.82], [2.45, 6.02, 12.9], [2.45, 1.25, 12.9], [6.96, 4.89, 13.55], [6.96, 2.38, 13.55], [4.61, 0.0, 13.62], [2.35, 3.64, 14.27], [5.88, 3.64, 14.27], [0.1, 0.0, 14.92], [4.8, 2.38, 15.0], [4.8, 4.89, 15.0], [2.26, 1.25, 15.65], [2.26, 6.02, 15.65], [6.96, 3.64, 15.72], [4.71, 0.0, 16.37], [1.18, 0.0, 16.37], [2.45, 3.64, 17.02], [0.1, 6.02, 17.1], [0.1, 1.25, 17.1], [4.61, 4.89, 17.75], [4.61, 2.38, 17.75], [2.26, 0.0, 17.82], [0.0, 3.64, 18.47], [3.53, 3.64, 18.47], [4.8, 0.0, 19.12], [2.45, 2.38, 19.19], [2.45, 4.89, 19.19], [6.96, 1.25, 19.85], [6.96, 6.02, 19.85], [4.61, 3.64, 19.92], [2.34, -0.0, 20.59], [5.88, -0.0, 20.57], [0.04, 3.64, 21.39], [4.8, 6.01, 21.27], [4.8, 1.26, 21.27], [2.2, 4.89, 21.97], [2.2, 2.38, 21.97], [6.95, 7.27, 22.01], [4.67, 3.63, 22.62], [1.19, 3.63, 22.8], [2.49, -0.0, 23.34], [0.14, 2.39, 23.58], [0.14, 4.88, 23.58], [4.63, 1.29, 24.01], [4.63, 5.98, 24.01], [2.37, 3.63, 24.12], [0.14, 7.27, 24.9], [3.61, 7.27, 24.75], [2.57, 6.02, 25.54], [2.57, 1.25, 25.54], [4.83, 7.27, 26.06], [1.84, 1.81, 43.64], [3.6, 7.26, 43.56], [3.6, 7.27, 41.06], [1.84, 1.81, 41.06], [1.84, 1.81, 38.46], [3.6, 7.27, 38.46], [3.6, 7.27, 35.86], [1.84, 1.81, 35.86], [1.84, 1.81, 33.26], [3.6, 7.27, 33.26], [3.59, 7.27, 30.71], [1.81, 1.81, 30.65], [1.88, 1.83, 28.02], [3.54, 7.27, 28.36], [5.37, 1.81, 43.64], [0.07, 7.26, 43.56], [0.07, 7.27, 41.06], [5.37, 1.81, 41.06], [5.37, 1.81, 38.46], [0.07, 7.27, 38.46], [0.07, 7.27, 35.86], [5.37, 1.81, 35.86], [5.37, 1.81, 33.26], [0.07, 7.27, 33.26], [0.09, 7.27, 30.68], [5.39, 1.79, 30.63], [5.32, 1.81, 28.06], [0.13, 7.27, 27.56], [1.84, 5.45, 43.64], [3.6, 3.63, 43.56], [3.6, 3.63, 41.06], [1.84, 5.45, 41.06], [1.84, 5.45, 38.46], [3.6, 3.63, 38.46], [3.6, 3.63, 35.86], [1.84, 5.45, 35.86], [1.84, 5.45, 33.26], [3.6, 3.63, 33.26], [3.6, 3.63, 30.66], [1.81, 5.45, 30.65], [1.88, 5.43, 28.02], [3.63, 3.63, 28.18], [5.37, 5.45, 43.64], [0.07, 3.63, 43.56], [0.07, 3.63, 41.06], [5.37, 5.45, 41.06], [5.37, 5.45, 38.46], [0.07, 3.63, 38.46], [0.07, 3.63, 35.86], [5.37, 5.45, 35.86], [5.37, 5.45, 33.26], [0.07, 3.63, 33.26], [0.07, 3.63, 30.64], [5.39, 5.47, 30.62], [5.32, 5.46, 28.06], [0.05, 3.63, 28.14]], "largest_force_eV_per_A": 0.072}, "notes_on_the_results": {"warnings": ["BaGeF₆'s bare levels, and so the dipole, are those of its partly filled plane, and may be far from a real surface's. So may the line-up, where the crystals hardly bond."]}, "run_times": ["structure search with the learned potential PET-MAD and D3 (128 atoms): 352 s on 16 vCPUs (AMD EPYC).", "r²SCAN+rVV10 potentials and edges of a bulk crystal in our DFT code, 2 runs (2 to 8 atoms): 5 to 6 s each on 16 vCPUs (AMD EPYC, Intel Xeon).", "HSE06 band edges of a bulk crystal in our DFT code, 2 runs (2 to 8 atoms): 6 to 10 s each on 16 vCPUs (Intel Xeon).", "r²SCAN+rVV10 relaxation of a slab in our DFT code, 3 runs (56 to 128 atoms): 38 to 817 s each on 16 vCPUs (AMD EPYC, Intel Xeon).", "r²SCAN+rVV10 single point of a slab in our DFT code, 3 runs (56 to 128 atoms): 25 to 326 s each on 16 vCPUs (AMD EPYC, Intel Xeon)."]}